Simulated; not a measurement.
{"subject": "A substitution in water: the Si–O bond of Si–OH at a bridgehead of the cage Si(OSiH₂O)₃SiH, attacked in water by water, helped by H₃PO₄, with 3 further water molecules", "context": "The cluster is a free molecule that stands for one site of SiO₂, with no lattice to hold it. The etchant is met in hot phosphoric acid. Clusters and etchants are crossed systematically, so this needn't be a workable etch, and one step's rate isn't a film's etch rate.", "cluster_smiles": "O1[SiH2]O[Si:1]2([OH:2])O[SiH2]O[SiH]1O[SiH2]O2", "etchant_smiles": "[OH2:3].OP(O)(O)=O", "numbered_atoms": "1 is the centre, 2 leaves it, and 3 or an atom like it attacks. Protons on N, O, S and halogens are free to move, so the names are of the starting forms.", "total_charge": 0, "method": {"search": "A learned potential (OrbMol-v2), with a correction for the solvent that we fitted to DFT, searched at random for the complexes, intermediates and saddles, with protons passing directly or by way of the other molecules. It kept only paths on which the named etchant breaks the named bond, though a water may bind the centre too, and which leave the cluster's other bonds whole. So an attack by another of the molecules, on another bond or on a capping group may be faster. Most of that search ran on a quicker network that we taught to copy the potential, which then refined the lowest. All structures are closed shells, so no path by way of radicals, or of the solid's own electrons and holes, was searched.", "structures_and_vibrations": "B3LYP-D4 in PySCF, in a C-PCM continuum of water with SMD's radii (but at least 2 Å for metals), then converged the lowest candidates, followed each saddle downhill to both its ends by relaxations in short steps, and gave the vibrations, by differences of its forces. Its basis is def2-SVP on H to F, and def2-TZVP on heavier atoms without the main groups' f functions, with diffuse functions on N, chalcogens and halogens. Every structure, vibration and energy here is from DFT or beyond. ", "energies": "Final energies are single points by PySCF, in the def2-TZVPD basis with density fitting, in SMD's continuum of water at 25 °C, with SMD18's radii for Br and I and at least 2 Å for each metal. Elements past Kr have def2's scalar-relativistic core potentials, and there is no other relativity, no spin–orbit coupling and no counterpoise correction. The second continuum is C-PCM, with 1.2 times the van der Waals radii (1.32 Å for H, and at least 2.4 Å for metals) and no surface tensions. The values in a vacuum are on the same structures. There most ions with two or more negative charges don't bind their last electrons, which only the basis holds in.", "charges_and_bond_orders": "Charges, Wiberg's bond orders (both in intrinsic atomic orbitals) and frontier levels are ωB97M-V's in SMD. Atoms are numbered by their lines in that point's own structure, and angles are in degrees.", "free_energies": "A free energy adds to each method's energy the zero-point and thermal terms of a rigid rotor and harmonic oscillator, with Grimme's free-rotor entropy for soft modes, at 1 mol/L. Each state is the lowest arrangement that was found for it, with no symmetry number or entropy of conformers, so values are for one bond. Changes of conformer and of hydrogen bonds, the moves of protons away from an intermediate's centre or within the reactants' and products' complexes, and a metal's uptake of water are all taken to be fast.", "barriers_and_rates": "The barrier is the largest rise in free energy along the path, from the separate reactants, their complex, or any intermediate that is reached before that rise's top. B3LYP-D4, with estimated thermal terms, judges which minima off the path are so reached. But where such a minimum seemed deep enough to raise the barrier, and its way in lay within about 30 kJ/mol of that top, ωB97M-V at 25 °C settles it for all methods. Every method's barrier is along the path that is lowest by ωB97M-V, which needn't be its own lowest. Rates are Eyring's, with no tunnelling or recrossing. The continuum is that of pure water at 25 °C at every temperature, which is a rough stand-in for a hot or concentrated bath, and its own entropy is counted in the energy. Bringing molecules together costs a gas's entropy here, so a barrier from the separate reactants probably grows too fast with temperature, by roughly 15 kJ/mol in 100 K, and these rates give no reliable activation energy."}, "known_errors": "These calculations missed their check against measurements, in every method. On 31 measured rates of molecules in water, ωB97M-V's barriers are 13 kJ/mol (17%) off on average, which is over a hundredfold in rate. It orders 49 of 53 clearly different pairs of molecules' rates rightly, but its differences are about as far off as the measured ones are large. Against 19 etch rates of Si, Ge and their compounds, each taken as one site's barrier, it's 27 kJ/mol (30%) off, and orders only 16 of 21 clear pairs rightly, so it doesn't predict selectivities. Its 22 activation energies are 30 kJ/mol (51%) too low on average. No molecule tested an oxidation, fluoride's attack on Si, or any bond of Si or Ge but Si–O, and nothing tested HfO₂, ZrO₂, a low-k film or any III–V compound but AlN. For Si–O bonds, ωB97M-V's barriers are 13 kJ/mol (19%) too high on average for four methylsiloxanes with H₃O⁺ and OH⁻, but 30 (30%) too low against six etch rates of silica. Water's own path also runs in such a bath, so a barrier above water's doesn't mean that this etchant slows the step. In our own tests, three new searches in place of the one, with an earlier and less thorough way of following them up, moved 102 barriers by 4 kJ/mol (6%) on average, 13 of them by over 10, and by at most 26. Converging and vibrating the structures again in a triple-zeta basis on every atom moved 21 smaller cases' barriers by 1.2 kJ/mol (1.4%) on average, and by at most 4. The forces leave out the grid's response. Adding it, on a finer grid, moved 34 structures' free energies by 0.3 kJ/mol on average (0.4% of a typical barrier), and by at most 3.", "separate_reactants": {"about": "The zero of every level is the cluster alone at 1 mol/L, and the etchant together with its waters at 1 mol/L, each in the continuum.", "cluster": {"centre": "Si2", "centre's_charge": 1.95, "centre's_neighbours": [{"atoms": "Si2–O1", "group": "OH, which leaves", "length_ang": 1.62, "bond_order": 0.79, "charge": -0.9, "hydrogen_bonds_accepted": 0}, {"atoms": "Si2–O3", "group": "O(Si)", "length_ang": 1.624, "bond_order": 0.72, "charge": -1.01, "hydrogen_bonds_accepted": 0, "angle_from_the_leaving_atom": 107}, {"atoms": "Si2–O9", "group": "O(Si)", "length_ang": 1.628, "bond_order": 0.71, "charge": -1.02, "hydrogen_bonds_accepted": 0, "angle_from_the_leaving_atom": 112}, {"atoms": "Si2–O12", "group": "O(Si)", "length_ang": 1.628, "bond_order": 0.71, "charge": -1.02, "hydrogen_bonds_accepted": 0, "angle_from_the_leaving_atom": 111}], "highest_filled_eV": -10.723, "lowest_empty_eV": 0.723, "imaginary_modes_counted_as_real_per_cm": ["5i"]}, "etchant_with_its_waters": {"molecules": "H₃PO₄ + 4 H₂O", "highest_filled_eV": -11.133}}, "mechanism": "associative: the centre takes a new group, and the bond breaks afterwards", "lowest_path_found": [{"point": "the reactants' complex", "molecules": "Si₅H₈O₇ + H₃PO₄ + 4 H₂O", "free_energy_at_25_C_kJ_per_mol": {"PBE0-D3(BJ)": 11.1, "r²SCAN-D4": 9.3, "LC-ωPBE-D3(BJ)": 14.7, "ωB97M-V in C-PCM": 17.8}, "energy_without_thermal_terms_by_ωB97M-V_kJ_per_mol": -50.0, "centre": "Si4", "centre's_charge": 1.93, "centre's_neighbours": [{"atoms": "Si4–O5", "group": "OH, which leaves", "length_ang": 1.617, "bond_order": 0.79, "charge": -0.9, "hydrogen_bonds_accepted": 1}, {"atoms": "Si4–O3", "group": "O(Si)", "length_ang": 1.628, "bond_order": 0.71, "charge": -1.01, "hydrogen_bonds_accepted": 0, "angle_from_the_leaving_atom": 111}, {"atoms": "Si4–O6", "group": "O(Si)", "length_ang": 1.628, "bond_order": 0.72, "charge": -1.01, "hydrogen_bonds_accepted": 0, "angle_from_the_leaving_atom": 108}, {"atoms": "Si4–O12", "group": "O(Si)", "length_ang": 1.628, "bond_order": 0.72, "charge": -1.01, "hydrogen_bonds_accepted": 0, "angle_from_the_leaving_atom": 111}]}, {"point": "saddle 1", "what": "Between the two ends of its descents, Si4–O20 forms.", "unstable_mode_per_cm": "114i", "that_mode_mostly_changes": ["Si4–O20"], "free_energy_at_25_C_kJ_per_mol": {"PBE0-D3(BJ)": 70.4, "r²SCAN-D4": 65.1, "LC-ωPBE-D3(BJ)": 69.9, "ωB97M-V in C-PCM": 71.5}, "energy_without_thermal_terms_by_ωB97M-V_kJ_per_mol": -4.1, "centre": "Si4", "centre's_charge": 1.9, "centre's_neighbours": [{"atoms": "Si4–O5", "group": "OH, which leaves", "length_ang": 1.643, "bond_order": 0.75, "charge": -0.85, "hydrogen_bonds_accepted": 1}, {"atoms": "Si4–O3", "group": "O(Si)", "length_ang": 1.672, "bond_order": 0.65, "charge": -1.02, "hydrogen_bonds_accepted": 0, "angle_from_the_leaving_atom": 100}, {"atoms": "Si4–O6", "group": "O(Si)", "length_ang": 1.633, "bond_order": 0.71, "charge": -1.0, "hydrogen_bonds_accepted": 0, "angle_from_the_leaving_atom": 118}, {"atoms": "Si4–O12", "group": "O(Si)", "length_ang": 1.649, "bond_order": 0.68, "charge": -1.0, "hydrogen_bonds_accepted": 1, "angle_from_the_leaving_atom": 118}, {"atoms": "Si4–O20", "group": "OH₂", "length_ang": 2.332, "bond_order": 0.19, "charge": -0.74, "hydrogen_bonds_accepted": 0, "angle_from_the_leaving_atom": 79}]}, {"point": "intermediate 1", "what": "an adduct", "molecules": "Si₅H₁₀O₈ + H₃PO₄ + 3 H₂O", "free_energy_at_25_C_kJ_per_mol": {"PBE0-D3(BJ)": 59.7, "r²SCAN-D4": 55.7, "LC-ωPBE-D3(BJ)": 58.6, "ωB97M-V in C-PCM": 60.2}, "energy_without_thermal_terms_by_ωB97M-V_kJ_per_mol": -19.2, "centre": "Si4", "centre's_charge": 1.86, "centre's_neighbours": [{"atoms": "Si4–O5", "group": "OH, which leaves", "length_ang": 1.67, "bond_order": 0.71, "charge": -0.85, "hydrogen_bonds_accepted": 1}, {"atoms": "Si4–O3", "group": "O(Si)", "length_ang": 1.728, "bond_order": 0.58, "charge": -1.02, "hydrogen_bonds_accepted": 0, "angle_from_the_leaving_atom": 93}, {"atoms": "Si4–O6", "group": "O(Si)", "length_ang": 1.657, "bond_order": 0.68, "charge": -1.01, "hydrogen_bonds_accepted": 0, "angle_from_the_leaving_atom": 122}, {"atoms": "Si4–O12", "group": "O(Si)", "length_ang": 1.682, "bond_order": 0.62, "charge": -1.0, "hydrogen_bonds_accepted": 1, "angle_from_the_leaving_atom": 119}, {"atoms": "Si4–O20", "group": "OH₂", "length_ang": 1.895, "bond_order": 0.4, "charge": -0.71, "hydrogen_bonds_accepted": 0, "angle_from_the_leaving_atom": 86}]}, {"point": "saddle 2", "what": "Between the two ends of its descents, Si4–O5 breaks, H31 moves from O13 to O17 and H33 moves from O16 to O5.", "unstable_mode_per_cm": "427i", "that_mode_mostly_changes": ["O5–H33", "O16–H33"], "free_energy_at_25_C_kJ_per_mol": {"PBE0-D3(BJ)": 73.0, "r²SCAN-D4": 65.2, "LC-ωPBE-D3(BJ)": 72.9, "ωB97M-V in C-PCM": 81.2}, "energy_without_thermal_terms_by_ωB97M-V_kJ_per_mol": 14.2, "centre": "Si4", "centre's_charge": 1.88, "centre's_neighbours": [{"atoms": "Si4–O5", "group": "OH, which leaves", "length_ang": 1.802, "bond_order": 0.5, "charge": -0.8, "hydrogen_bonds_accepted": 1}, {"atoms": "Si4–O3", "group": "O(Si)", "length_ang": 1.726, "bond_order": 0.58, "charge": -1.02, "hydrogen_bonds_accepted": 0, "angle_from_the_leaving_atom": 174}, {"atoms": "Si4–O6", "group": "O(Si)", "length_ang": 1.659, "bond_order": 0.68, "charge": -1.01, "hydrogen_bonds_accepted": 0, "angle_from_the_leaving_atom": 88}, {"atoms": "Si4–O12", "group": "O(Si)", "length_ang": 1.666, "bond_order": 0.67, "charge": -1.01, "hydrogen_bonds_accepted": 0, "angle_from_the_leaving_atom": 91}, {"atoms": "Si4–O13", "group": "OH₂", "length_ang": 1.742, "bond_order": 0.56, "charge": -0.71, "hydrogen_bonds_accepted": 0, "angle_from_the_leaving_atom": 87}], "other_changing_bonds": [{"atoms": "O5–H33", "length_ang": 1.268, "bond_order": 0.35}, {"atoms": "O13–H31", "length_ang": 1.026, "bond_order": 0.64}, {"atoms": "O16–H33", "length_ang": 1.149, "bond_order": 0.48}, {"atoms": "O17–H31", "length_ang": 1.537, "bond_order": 0.18}], "other_imaginary_modes_counted_as_real_per_cm": ["16i"]}, {"point": "the products' complex", "molecules": "Si₅H₈O₇ + H₂PO₄⁻ + H₃O⁺ + 3 H₂O", "free_energy_at_25_C_kJ_per_mol": {"PBE0-D3(BJ)": 24.3, "r²SCAN-D4": 22.9, "LC-ωPBE-D3(BJ)": 27.0, "ωB97M-V in C-PCM": 41.5}, "energy_without_thermal_terms_by_ωB97M-V_kJ_per_mol": -34.4, "centre": "Si4", "centre's_charge": 1.92, "centre's_neighbours": [{"atoms": "Si4–O5", "group": "OH₂, which leaves", "length_ang": 3.604, "bond_order": 0, "charge": -0.73, "hydrogen_bonds_accepted": 1}, {"atoms": "Si4–O3", "group": "O(Si)", "length_ang": 1.644, "bond_order": 0.69, "charge": -1.0, "hydrogen_bonds_accepted": 1}, {"atoms": "Si4–O6", "group": "O(Si)", "length_ang": 1.627, "bond_order": 0.72, "charge": -1.01, "hydrogen_bonds_accepted": 0}, {"atoms": "Si4–O12", "group": "O(Si)", "length_ang": 1.626, "bond_order": 0.72, "charge": -1.01, "hydrogen_bonds_accepted": 0}, {"atoms": "Si4–O19", "group": "OH", "length_ang": 1.61, "bond_order": 0.81, "charge": -0.9, "hydrogen_bonds_accepted": 1}], "imaginary_modes_counted_as_real_per_cm": ["15i"]}], "barrier": {"at_25_C_kJ_per_mol": {"ωB97M-V": 79.4, "PBE0-D3(BJ)": 73.0, "r²SCAN-D4": 65.2, "LC-ωPBE-D3(BJ)": 72.9, "ωB97M-V in C-PCM": 81.2}, "range_over_the_methods_kJ_per_mol": 16.0, "that_range_as_percent_of_ωB97M-V's_barrier": 20, "by_ωB97M-V_it_runs": "from the separate reactants to saddle 2", "its_parts_by_ωB97M-V_kJ_per_mol": {"energy_in_a_vacuum": -30.5, "the_continuum": 44.7, "zero_point_energy": 0.0, "thermal_enthalpy": -4.1, "minus_T_times_entropy": 69.4}, "the_same_rise_by_the_structures'_B3LYP-D4_kJ_per_mol": 81.0}, "rates": [{"celsius": 25, "barrier_by_ωB97M-V_kJ_per_mol": 79.4, "log10_of_the_rate_per_second_with_1_mol_per_L_of_etchant": {"ωB97M-V": -1.1, "PBE0-D3(BJ)": 0.0, "r²SCAN-D4": 1.4, "LC-ωPBE-D3(BJ)": 0.0, "ωB97M-V in C-PCM": -1.4}, "log10_of_the_dilute_rate_constant_from_the_separate_reactants_by_ωB97M-V_L_per_mol_s": -1.1}, {"celsius": 80, "barrier_by_ωB97M-V_kJ_per_mol": 92.3, "log10_of_the_rate_per_second_with_1_mol_per_L_of_etchant": {"ωB97M-V": -0.8, "PBE0-D3(BJ)": 0.2, "r²SCAN-D4": 1.3, "LC-ωPBE-D3(BJ)": 0.2, "ωB97M-V in C-PCM": -1.1}}, {"celsius": 160, "barrier_by_ωB97M-V_kJ_per_mol": 111.1, "log10_of_the_rate_per_second_with_1_mol_per_L_of_etchant": {"ωB97M-V": -0.4, "PBE0-D3(BJ)": 0.3, "r²SCAN-D4": 1.3, "LC-ωPBE-D3(BJ)": 0.3, "ωB97M-V in C-PCM": -0.7}}], "another_path": {"mechanism": "associative: the centre takes a new group, and the bond breaks afterwards", "points": ["the reactants' complex", "saddle 1", "intermediate 1", {"point": "saddle 3", "what": "Between the two ends of its descents, H30 moves from O13 to O20.", "unstable_mode_per_cm": "420i", "that_mode_mostly_changes": ["O13–H30", "O20–H30"], "free_energy_at_25_C_kJ_per_mol": {"ωB97M-V": 78.6, "PBE0-D3(BJ)": 71.9, "r²SCAN-D4": 67.5, "LC-ωPBE-D3(BJ)": 73.0, "ωB97M-V in C-PCM": 77.4}, "energy_without_thermal_terms_by_ωB97M-V_kJ_per_mol": 7.0, "note": "By ωB97M-V, with the thermal terms, it lies under a neighbouring minimum, and so is no barrier from that side.", "centre": "Si4", "centre's_charge": 1.86, "centre's_neighbours": [{"atoms": "Si4–O5", "group": "OH, which leaves", "length_ang": 1.681, "bond_order": 0.7, "charge": -0.86, "hydrogen_bonds_accepted": 1}, {"atoms": "Si4–O3", "group": "O(Si)", "length_ang": 1.701, "bond_order": 0.59, "charge": -0.99, "hydrogen_bonds_accepted": 1, "angle_from_the_leaving_atom": 120}, {"atoms": "Si4–O6", "group": "O(Si)", "length_ang": 1.668, "bond_order": 0.67, "charge": -1.01, "hydrogen_bonds_accepted": 0, "angle_from_the_leaving_atom": 122}, {"atoms": "Si4–O12", "group": "O(Si)", "length_ang": 1.75, "bond_order": 0.56, "charge": -1.02, "hydrogen_bonds_accepted": 0, "angle_from_the_leaving_atom": 91}, {"atoms": "Si4–O13", "group": "OH", "length_ang": 1.81, "bond_order": 0.49, "charge": -0.79, "hydrogen_bonds_accepted": 1, "angle_from_the_leaving_atom": 88}], "other_changing_bonds": [{"atoms": "O13–H30", "length_ang": 1.246, "bond_order": 0.38}, {"atoms": "O20–H30", "length_ang": 1.168, "bond_order": 0.46}]}, {"point": "intermediate 2", "what": "an adduct", "molecules": "Si₅H₉O₈⁻ + H₃PO₄ + H₃O⁺ + 2 H₂O", "free_energy_at_25_C_kJ_per_mol": {"ωB97M-V": 83.2, "PBE0-D3(BJ)": 76.2, "r²SCAN-D4": 72.3, "LC-ωPBE-D3(BJ)": 77.6, "ωB97M-V in C-PCM": 83.5}, "energy_without_thermal_terms_by_ωB97M-V_kJ_per_mol": 5.3, "centre": "Si4", "centre's_charge": 1.86, "centre's_neighbours": [{"atoms": "Si4–O5", "group": "OH, which leaves", "length_ang": 1.684, "bond_order": 0.69, "charge": -0.85, "hydrogen_bonds_accepted": 1}, {"atoms": "Si4–O3", "group": "O(Si)", "length_ang": 1.708, "bond_order": 0.58, "charge": -0.99, "hydrogen_bonds_accepted": 1, "angle_from_the_leaving_atom": 116}, {"atoms": "Si4–O6", "group": "O(Si)", "length_ang": 1.677, "bond_order": 0.67, "charge": -1.01, "hydrogen_bonds_accepted": 0, "angle_from_the_leaving_atom": 130}, {"atoms": "Si4–O12", "group": "O(Si)", "length_ang": 1.759, "bond_order": 0.55, "charge": -1.02, "hydrogen_bonds_accepted": 0, "angle_from_the_leaving_atom": 90}, {"atoms": "Si4–O13", "group": "OH", "length_ang": 1.787, "bond_order": 0.52, "charge": -0.83, "hydrogen_bonds_accepted": 1, "angle_from_the_leaving_atom": 87}]}, {"point": "saddle 4", "what": "Between the two ends of its descents, Si4–O5 breaks and H24 moves from O18 to O5.", "unstable_mode_per_cm": "662i", "that_mode_mostly_changes": ["O5–H24", "O18–H24"], "free_energy_at_25_C_kJ_per_mol": {"ωB97M-V": 84.3, "PBE0-D3(BJ)": 76.7, "r²SCAN-D4": 68.6, "LC-ωPBE-D3(BJ)": 78.7, "ωB97M-V in C-PCM": 92.6}, "energy_without_thermal_terms_by_ωB97M-V_kJ_per_mol": 13.4, "centre": "Si4", "centre's_charge": 1.87, "centre's_neighbours": [{"atoms": "Si4–O5", "group": "OH, which leaves", "length_ang": 1.903, "bond_order": 0.41, "charge": -0.73, "hydrogen_bonds_accepted": 2}, {"atoms": "Si4–O3", "group": "O(Si)", "length_ang": 1.662, "bond_order": 0.66, "charge": -1.01, "hydrogen_bonds_accepted": 0, "angle_from_the_leaving_atom": 89}, {"atoms": "Si4–O6", "group": "O(Si)", "length_ang": 1.665, "bond_order": 0.67, "charge": -1.01, "hydrogen_bonds_accepted": 0, "angle_from_the_leaving_atom": 86}, {"atoms": "Si4–O12", "group": "O(Si)", "length_ang": 1.732, "bond_order": 0.58, "charge": -1.02, "hydrogen_bonds_accepted": 0, "angle_from_the_leaving_atom": 175}, {"atoms": "Si4–O13", "group": "OH", "length_ang": 1.679, "bond_order": 0.69, "charge": -0.84, "hydrogen_bonds_accepted": 1, "angle_from_the_leaving_atom": 84}], "other_changing_bonds": [{"atoms": "O5–H24", "length_ang": 1.221, "bond_order": 0.4}, {"atoms": "O18–H24", "length_ang": 1.192, "bond_order": 0.43}]}, "the products' complex"], "barrier_at_25_C_kJ_per_mol": {"ωB97M-V": 84.3, "PBE0-D3(BJ)": 76.7, "r²SCAN-D4": 72.3, "LC-ωPBE-D3(BJ)": 78.7, "ωB97M-V in C-PCM": 92.6}}, "other_saddles_or_held_points": {"about": "These are the structures' own B3LYP-D4 energies, with no thermal terms, above the reactants' complex. None is on the paths above.", "list": [{"between": ["the products' complex", "an adduct"], "is_a_saddle": true, "energy_kJ_per_mol": 56.3, "changing_bonds_ang": ["Si–O 2.30"]}, {"between": ["the reactants' complex", "an adduct"], "is_a_saddle": true, "energy_kJ_per_mol": 73.7, "changing_bonds_ang": ["Si–O 1.92", "O–H 1.13", "O–H 1.64", "O–H 1.30"]}, {"between": ["intermediate 2", "an adduct"], "is_a_saddle": true, "energy_kJ_per_mol": 73.9, "changing_bonds_ang": ["O–H 1.25", "O–H 1.17"]}, {"between": ["an adduct", "an adduct"], "is_a_saddle": true, "energy_kJ_per_mol": 78.6, "changing_bonds_ang": ["O–H 1.26", "O–H 1.15"]}]}, "starts_in_the_search": 8988, "series": ["Si–OH on a siloxane cage, in which what changes is the cage", "Si–OH at a bridgehead of the cage Si(OSiH₂O)₃SiH with each etchant"], "structures_ang": {"the separate cluster": ["O 3.121 0.729 -0.788", "Si 1.586 0.390 -0.397", "O 1.394 -1.207 -0.616", "Si 0.344 -2.466 -0.473", "O -1.126 -1.880 -0.032", "Si -1.972 -0.577 0.472", "O -1.978 0.540 -0.719", "Si -1.043 1.428 -1.739", "O 0.536 1.197 -1.345", "O -1.230 0.056 1.782", "Si 0.129 0.795 2.339", "O 1.268 0.768 1.154", "H 3.446 1.640 -0.723", "H 0.219 -3.132 -1.781", "H 0.834 -3.377 0.578", "H -3.339 -0.963 0.806", "H -1.264 0.962 -3.120", "H -1.373 2.854 -1.568", "H -0.185 2.198 2.667", "H 0.635 0.046 3.503"], "the reactants' complex": ["O -2.569 2.494 0.672", "Si -1.658 1.670 1.768", "O -1.279 0.202 1.141", "Si -1.443 -0.853 -0.088", "O -0.579 -2.193 0.180", "O -3.013 -1.268 -0.204", "Si -4.527 -0.633 -0.310", "O -4.403 0.991 -0.526", "Si -3.448 2.305 -0.692", "O -2.431 2.065 -1.947", "Si -1.342 1.014 -2.592", "O -0.976 -0.124 -1.467", "O 2.452 -0.087 -2.083", "O 2.017 0.171 1.653", "P 2.629 -1.221 1.266", "O 2.454 -2.115 2.532", "O 4.184 -1.094 1.161", "O 2.003 -1.780 0.020", "O 4.976 0.034 -1.020", "O 1.532 1.774 -0.306", "O 0.024 -2.933 2.837", "H -0.426 2.433 2.027", "H -2.453 1.465 2.994", "H 0.416 -2.104 0.068", "H -5.207 -1.225 -1.476", "H -5.248 -0.891 0.950", "H -4.261 3.494 -0.930", "H -0.121 1.751 -2.954", "H -1.958 0.353 -3.759", "H 2.195 -0.815 -1.469", "H 2.136 -0.336 -2.964", "H 1.823 0.818 0.884", "H 1.494 -2.431 2.701", "H 4.527 -0.629 0.314", "H 4.142 0.067 -1.550", "H 5.233 0.960 -0.886", "H 2.118 2.546 -0.285", "H 1.823 1.243 -1.085", "H -0.364 -2.730 1.958", "H -0.474 -2.390 3.468"], "saddle 1": ["O 2.066 -3.529 -0.468", "Si 2.868 -2.112 -0.194", "O 2.098 -0.896 -0.963", "Si 0.560 -0.284 -1.202", "O 0.885 1.325 -1.138", "O 0.170 -0.933 -2.648", "Si 0.571 -2.225 -3.577", "O 0.549 -3.584 -2.649", "Si 0.692 -4.126 -1.114", "O -0.587 -3.590 -0.248", "Si -1.285 -2.213 0.321", "O -0.231 -0.967 0.073", "O -0.638 3.567 -0.823", "O -1.601 1.141 3.127", "P -2.178 2.041 1.999", "O -3.291 2.815 2.830", "O -1.056 3.080 1.633", "O -2.730 1.352 0.803", "O 0.616 0.033 2.616", "O -1.573 0.607 -1.504", "O 1.709 2.456 2.040", "H 4.228 -2.231 -0.749", "H 2.891 -1.878 1.264", "H 1.817 1.531 -0.958", "H -0.447 -2.362 -4.632", "H 1.928 -2.050 -4.130", "H 0.718 -5.586 -1.101", "H -2.544 -1.990 -0.408", "H -1.479 -2.329 1.775", "H -0.067 4.343 -0.928", "H -0.073 2.786 -1.039", "H -0.696 0.664 2.927", "H -3.906 3.341 2.290", "H -0.940 3.312 0.631", "H 1.164 0.835 2.420", "H 0.450 -0.377 1.745", "H -1.969 0.947 -0.661", "H -1.602 1.351 -2.124", "H 2.112 2.918 2.791", "H 0.801 2.815 1.977"], "intermediate 1": ["O 2.326 -3.563 -0.004", "Si 2.899 -2.063 0.411", "O 2.098 -0.926 -0.419", "Si 0.494 -0.313 -0.612", "O 0.962 1.254 -0.275", "O 0.316 -0.870 -2.163", "Si 1.067 -1.967 -3.117", "O 1.100 -3.435 -2.369", "Si 1.096 -4.154 -0.902", "O -0.321 -3.820 -0.153", "Si -1.083 -2.619 0.672", "O -0.149 -1.266 0.616", "O -0.187 3.600 -0.881", "O -0.310 2.328 2.768", "P -1.699 2.583 2.113", "O -2.608 3.007 3.343", "O -1.567 3.898 1.277", "O -2.248 1.421 1.361", "O 0.386 -0.107 3.107", "O -1.257 0.382 -0.815", "O -1.614 2.154 -2.738", "H 4.329 -2.011 0.045", "H 2.724 -1.913 1.873", "H 1.908 1.328 -0.074", "H 0.269 -2.107 -4.348", "H 2.454 -1.557 -3.417", "H 1.236 -5.599 -1.062", "H -2.393 -2.391 0.034", "H -1.212 -2.999 2.090", "H 0.480 4.286 -1.042", "H 0.312 2.762 -0.679", "H -0.031 1.348 2.911", "H -3.545 3.164 3.130", "H -1.024 3.819 0.414", "H 1.337 -0.198 3.280", "H 0.234 -0.572 2.255", "H -1.643 0.806 0.011", "H -1.421 1.011 -1.580", "H -1.178 2.876 -2.230", "H -2.539 2.428 -2.833"], "saddle 2": ["O 3.497 1.036 2.113", "Si 2.070 0.398 2.666", "O 1.032 0.245 1.432", "Si 0.884 -0.616 -0.056", "O 0.542 -1.542 -1.564", "O 0.961 0.748 -0.997", "Si 1.540 2.266 -0.796", "O 3.091 2.214 -0.244", "Si 4.155 1.358 0.652", "O 4.484 -0.053 -0.108", "Si 3.812 -1.543 -0.335", "O 2.269 -1.506 0.196", "O -0.653 -1.193 0.527", "O -3.726 -1.074 -3.371", "P -2.586 -0.628 -2.362", "O -1.232 -0.861 -3.056", "O -2.671 -1.335 -1.032", "O -2.896 0.899 -2.256", "O -1.771 -0.503 2.682", "O -2.605 1.983 0.047", "O -3.942 -0.165 1.107", "H 2.382 -0.900 3.303", "H 1.506 1.344 3.650", "H 0.523 -2.506 -1.463", "H 1.555 2.918 -2.118", "H 0.714 3.022 0.168", "H 5.389 2.125 0.813", "H 3.879 -1.845 -1.779", "H 4.549 -2.537 0.467", "H -1.025 -0.870 1.445", "H -1.437 -1.348 -0.116", "H -3.644 -1.986 -3.700", "H -0.375 -1.191 -2.367", "H -3.129 1.335 0.576", "H -1.482 0.362 3.011", "H -2.668 -0.352 2.291", "H -2.726 1.341 -1.343", "H -1.702 1.927 0.399", "H -3.668 -0.684 0.314", "H -4.898 -0.282 1.207"], "the products' complex": ["O 0.533 1.148 -3.833", "Si -0.544 2.164 -3.124", "O -0.768 1.678 -1.555", "Si 0.178 1.170 -0.310", "O -3.265 0.337 -0.970", "O 0.295 -0.450 -0.412", "Si 0.385 -1.668 -1.516", "O 1.321 -1.152 -2.772", "Si 1.819 0.167 -3.592", "O 2.923 0.967 -2.690", "Si 3.130 1.632 -1.199", "O 1.647 1.837 -0.516", "O -1.650 -3.333 0.610", "O -0.082 -1.497 4.700", "P 0.046 -1.286 3.111", "O -1.061 -0.337 2.671", "O 0.079 -2.653 2.513", "O 1.451 -0.595 2.869", "O -0.458 1.627 1.097", "O 1.506 2.034 3.098", "O -2.899 -1.181 1.102", "H -1.840 2.052 -3.810", "H 0.001 3.534 -3.134", "H -2.492 0.876 -1.228", "H 1.044 -2.823 -0.892", "H -0.960 -1.966 -2.036", "H 2.405 -0.220 -4.872", "H 3.757 2.955 -1.347", "H 3.931 0.713 -0.369", "H -2.485 -2.084 0.814", "H -2.122 -4.140 0.865", "H -0.193 -0.673 5.205", "H -3.450 -0.220 -1.743", "H -0.972 -3.172 1.326", "H -0.728 0.894 1.737", "H 1.494 0.403 2.999", "H 2.347 2.414 2.800", "H 0.871 2.215 2.375", "H -2.994 -0.578 0.285", "H -2.201 -0.787 1.743"], "saddle 3": ["O -3.443 0.536 -0.961", "Si -1.917 0.660 -1.560", "O -0.866 0.013 -0.467", "Si -0.498 0.355 1.158", "O 0.935 -0.203 1.837", "O -1.528 1.389 1.967", "Si -2.995 1.310 2.680", "O -4.126 0.787 1.598", "Si -4.291 -0.141 0.264", "O -3.700 -1.633 0.563", "Si -2.303 -2.264 1.201", "O -1.347 -1.068 1.719", "O 0.414 1.799 0.560", "O 3.193 -1.654 -1.471", "P 1.870 -1.494 -2.275", "O 1.627 -0.153 -2.871", "O 2.066 -2.649 -3.337", "O 0.677 -1.961 -1.359", "O 4.226 1.945 -0.465", "O 1.770 2.039 -1.421", "O 3.383 -0.366 0.744", "H -1.800 -0.141 -2.791", "H -1.635 2.088 -1.788", "H 0.075 -1.228 -1.048", "H -3.371 2.678 3.086", "H -2.992 0.393 3.838", "H -5.702 -0.221 -0.106", "H -1.672 -3.075 0.137", "H -2.681 -3.115 2.349", "H 1.115 1.890 -0.466", "H 0.773 2.378 1.249", "H 4.428 2.657 0.161", "H 1.699 1.213 -1.985", "H 1.363 -2.708 -4.008", "H 4.041 1.150 0.088", "H 0.810 -1.043 2.306", "H 2.483 -0.265 1.162", "H 2.725 2.078 -1.105", "H 3.260 -1.150 -0.580", "H 3.933 -0.827 1.396"], "intermediate 2": ["O -3.439 0.475 -0.975", "Si -1.899 0.638 -1.529", "O -0.866 -0.022 -0.429", "Si -0.476 0.367 1.188", "O 0.968 -0.278 1.768", "O -1.551 1.418 1.929", "Si -3.021 1.346 2.638", "O -4.141 0.763 1.576", "Si -4.278 -0.195 0.261", "O -3.659 -1.667 0.597", "Si -2.269 -2.253 1.292", "O -1.347 -1.031 1.808", "O 0.478 1.793 0.689", "O 3.202 -1.658 -1.499", "P 1.866 -1.464 -2.272", "O 1.622 -0.097 -2.812", "O 2.038 -2.573 -3.384", "O 0.686 -1.957 -1.356", "O 4.262 1.915 -0.450", "O 1.831 2.035 -1.349", "O 3.430 -0.402 0.729", "H -1.745 -0.120 -2.782", "H -1.630 2.078 -1.705", "H 0.083 -1.234 -1.017", "H -3.418 2.724 2.984", "H -3.010 0.482 3.836", "H -5.685 -0.313 -0.116", "H -1.596 -3.084 0.270", "H -2.668 -3.081 2.450", "H 1.224 1.899 -0.461", "H -0.027 2.613 0.779", "H 4.478 2.621 0.178", "H 1.734 1.210 -1.926", "H 1.315 -2.613 -4.036", "H 4.093 1.110 0.098", "H 0.834 -1.157 2.155", "H 2.523 -0.305 1.134", "H 2.798 2.060 -1.037", "H 3.292 -1.166 -0.603", "H 3.968 -0.880 1.379"], "saddle 4": ["O -2.884 -1.016 -2.638", "Si -1.368 -1.458 -2.160", "O -1.093 -0.876 -0.662", "Si -1.038 0.546 0.197", "O 0.727 0.834 -0.454", "O -1.465 1.898 -0.676", "Si -2.878 2.546 -1.194", "O -3.756 1.421 -2.015", "Si -4.163 -0.159 -2.086", "O -4.558 -0.683 -0.590", "Si -3.852 -0.667 0.911", "O -2.604 0.366 0.914", "O -0.299 0.556 1.705", "O 4.433 0.227 1.581", "P 3.170 0.933 1.945", "O 2.079 -0.081 2.477", "O 3.393 1.876 3.218", "O 2.528 1.782 0.841", "O 4.491 -0.804 -0.893", "O 1.761 -2.598 1.282", "O 2.030 -1.396 -0.962", "H -1.293 -2.929 -2.110", "H -0.410 -0.891 -3.131", "H 1.619 1.340 0.208", "H -2.547 3.628 -2.140", "H -3.683 3.049 -0.062", "H -5.294 -0.337 -2.994", "H -3.429 -2.052 1.217", "H -4.870 -0.202 1.874", "H 2.442 -3.267 1.457", "H -0.936 0.430 2.424", "H 4.749 -0.113 -1.523", "H 1.129 0.170 2.220", "H 4.174 2.453 3.157", "H 4.549 -0.384 0.010", "H 3.039 -1.139 -0.999", "H 0.699 1.323 -1.292", "H 1.984 -1.836 1.859", "H 1.912 -1.948 -0.102", "H 1.512 -0.541 -0.810"]}, "run_times": ["search by a learned potential (OrbMol-v2) plus a model of solvation (40 atoms): 1,114 s on 32 vCPUs (AMD EPYC).", "convergence of saddles, with the descents to their ends, by B3LYP-D4 in C-PCM water, in PySCF, 8 runs (40 atoms): 1,765 to 2,531 s each on 32 vCPUs (AMD EPYC, Intel Xeon).", "relaxation of the lowest candidates by B3LYP-D4 in C-PCM water, in PySCF, 5 runs (40 atoms): 781 to 1,598 s each on 32 vCPUs (AMD EPYC, Intel Xeon).", "vibrations by B3LYP-D4 in C-PCM water, in PySCF, 24 runs (40 atoms): 1,058 to 2,470 s each on 32 vCPUs (AMD EPYC, Intel Xeon).", "def2-TZVPD single points in PySCF, in four functionals in SMD water, and in ωB97M-V also in C-PCM and a vacuum, 13 runs (40 atoms): 1,170 to 2,242 s each on 16 vCPUs (AMD EPYC, Intel Xeon).", "search by a learned potential (OrbMol-v2) plus a model of solvation, 2 runs (20 atoms): 231 to 636 s each on 16 vCPUs (AMD EPYC, Intel Xeon).", "relaxation of the lowest candidates by B3LYP-D4 in C-PCM water, in PySCF, 2 runs (20 atoms): 63 to 182 s each on 8 vCPUs (AMD EPYC, Intel Xeon).", "vibrations by B3LYP-D4 in C-PCM water, in PySCF, 2 runs (20 atoms): 343 to 506 s each on 16 vCPUs (AMD EPYC).", "search by a learned potential (OrbMol-v2) plus a model of solvation (3 atoms): 10 s on 4 vCPUs (AMD EPYC).", "relaxation of the lowest candidates by B3LYP-D4 in C-PCM water, in PySCF (3 atoms): 17 s on 4 vCPUs (AMD EPYC).", "vibrations by B3LYP-D4 in C-PCM water, in PySCF (3 atoms): 7 s on 4 vCPUs (AMD EPYC).", "def2-TZVPD single points in PySCF, in four functionals in SMD water, and in ωB97M-V also in C-PCM and a vacuum, 3 runs (3 to 20 atoms): 18 to 708 s each on 4 vCPUs (AMD EPYC, Intel Xeon)."]}